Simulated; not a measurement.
{"formula": "RaSrTe2", "space_group": "R-3m", "property": "band gap", "method": {"name": "HSE06, without phonons or spin–orbit coupling, but for the values that name the coupling", "program": "dft", "known_error": "In our tests on 150 semiconductors to which it gave 1 to 4 eV, HSE06 missed the measured gap by 0.3 eV on average, and was up to about 1 eV too narrow in ionic ones."}, "notes": ["The change that spin–orbit coupling makes to the gap is from HSE06 made self-consistent with it.", "In our tests on 16 gaps under 4 eV, HSE06 with the coupling was 0.2 eV narrower than measured on average, and it can be 1 eV narrower in an ionic crystal.", "Coordinates of k are in the reciprocal axes of the conventional cell.", "The remaining notes are on the crystal's structure and ground state.", "Nearly all the compounds of Ra from which the hull is built are copies of like elements' compounds, so a missing competing phase is likelier than usual."], "values": {"band_gap_eV": 2.43, "gap_type": "indirect", "valence_top_at": "Γ", "conduction_bottom_at": "zone-boundary point k = (0, 0.5, 1)", "least_direct_gap_eV": 2.95, "least_direct_gap_at": "zone-boundary point k = (0, 0.5, 1)", "band_gap_with_spin_orbit_eV": 2.13, "least_direct_gap_with_spin_orbit_eV": 2.66}, "structure": {"cell": {"a": 4.9, "c": 24.118}, "sites": [["Ra", "3a", 0, 0, 0], ["Sr", "3b", 0, 0, 0.5], ["Te", "6c", 0, 0, 0.2432]], "relaxed_in": "r²SCAN+rVV10", "starting_structure": "a guess, made by putting other elements into another crystal's structure, with its cell estimated from like compounds, by learned potentials and a fit to DFT's volumes"}, "ground_state": {"method": "r²SCAN+rVV10", "program": "dft", "energy_above_hull_meV_per_atom": 16, "band_gap_eV": 2.05, "band_gap_with_spin_orbit_eV": 1.78, "magnetic_order": "none"}, "run_times": {"this_property": ["HSE06 single point (4 atoms, 64 k-points): 16 s on 16 vCPUs (Intel Xeon).", "HSE06 single point with band energies (4 atoms, 25 k-points, bands at 1 k-point): 6 s on 16 vCPUs (Intel Xeon).", "HSE06+SOC single point with band energies (4 atoms, 25 k-points, bands at 1 k-point): 1.8 min on 32 vCPUs (Intel Xeon).", "Together these used 64 vCPU-minutes."]}}